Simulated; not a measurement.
{"material": "P-62m TaN(10-11) on Fddd Sc₂S₃(001)", "family": "metals on semiconductors and insulators", "design": {"substrate": "Sc2S3", "film": "TaN", "fit": 1}, "method": "One abrupt interface between two stoichiometric slabs in vacuum, at 0 K, with the film strained to the substrate. Indices are on the axes of each space group's standard setting. Each crystal was relaxed beforehand in r²SCAN+rVV10 in VASP. The learned potential PET-MAD ranked its faces and endings, and with D3 chose the arrangement, and but for magnetic metals and some other magnets set the film's thinning and inner displacements and each slab's far face, which DFT holds as they are. r²SCAN+rVV10 in our DFT code (PAW, 480 eV, dipole correction) relaxed up to 6 Å on each side of the interface, and the same atoms of each slab alone, for up to three pairs of endings. The values are those of the pair with the highest work of separation less the cost of its two cuts, which is the potential's less what the bare slabs gain in DFT. Band edges are those of the unstrained bulk crystals in HSE06, plus any spin–orbit shift from r²SCAN in VASP, lined up by the atoms' potentials in each slab's middle, and followed to the interface along any field there.", "check_against_measurements": {"summary": "The barriers were compared with published measurements on 249 pairs, whatever face was measured and with a pair's two barriers related by its measured gap, and were 0.45 eV off for electrons and 0.53 for holes (root mean square), with the largest misses on wide gaps. Their differences between two substrates under one metal beat predicting none, though for electrons only narrowly without the gaps of over 5 eV, but those between two metals on one substrate didn't: they were 0.44 eV off against 0.38, though 70% of those measured at 0.2 eV or more had the right sign. The works were compared with those of 62 pairs, mostly from liquid drops on ceramics or glass and then raised by 28% (the median by which the solid metals' calculated surface energies exceed their liquids' measured surface tensions), and were 0.76 J/m² too high on average, most of all on nitrides, SiC and diamond, and their differences were worse than predicting none (1.04 against 0.54 J/m²). The dipole is unchecked. Where two metals' barriers were calculated to differ by 0.65 eV or more, the measured difference was typically a third of that, so a ranking of metals is the calculation's, and may not hold in real contacts. The 25 electron barriers that were calculated at 0.6 eV or less, with 1.5 eV or more for holes, were 0.5 eV too low on average. About a fifth of the library was added after this comparison: most of its magnets, ordered alloys and semimetals, every crystal of over 24 atoms, and those with Pr, Nd or a noble gas. Eleven electron barriers with those metals, seven of them Cr's, were then 0.77 eV off, or 0.43 without Cr on BN, which was 2.2 eV too low. Three more were stopped unfinished.", "properties": {"electron barrier": {"bar": "missed, with an error in a change of substrate of 0.63 eV, against a bar of 0.40 and 1.31 for predicting no change", "least_change_taken_as_resolved": "0.65 eV"}, "hole barrier": {"bar": "missed, with an error in a change of substrate of 0.80 eV, against a bar of 0.40 and 1.71 for predicting no change", "least_change_taken_as_resolved": "0.8 eV"}}, "failed": {"a barrier's change between two metals on one substrate": "an error of 0.44 eV, against a bar of 0.40 and 0.38 for predicting no change", "work of separation": "an error in a change of 1.04 J/m², against a bar of 0.45 and 0.54 for predicting no change"}}, "known_limit": "Against measurements of liquid metals on crystals with a gap, this method's works of separation did worse than predicting no change. They are those of ideal, clean faces, and can be many times the measured ones, above all on diamond, SiC and nitrides. Our DFT code often warns that a k-mesh, which is shifted off Γ, lacks the crystal's symmetry. For 107 bulk crystals with that warning, the HSE06 gaps were within 0.1 eV of VASP's. Its effect on the slabs is untested.", "warnings": ["Nothing tests how far the two crystals would react in time, or whether this interface could be grown. Other faces, endings or oxygen contents can give very different values."], "caution": "Some of these results are doubtful; see the notes after them.", "substrate": {"formula": "Sc2S3", "space_group": "Fddd", "lattice_lengths_A": [7.385, 10.382, 22.053], "face": "(001)", "cells_in_the_ending": 1, "outer_planes_before_relaxing": "ScS₂, Sc₂S₂ at 1.8 Å", "on_the_relaxed_bare_face": "each element's outermost atom lies at a depth of 0.0 Å for S and 0.3 Å for Sc", "hse06_gap_eV": 1.93, "r2scan_rvv10_gap_without_spin_orbit_coupling_eV": 1.31, "spin_orbit_coupling_included": false, "bare_ionisation_energy_eV": 6.01, "bare_electron_affinity_eV": 4.08}, "film": {"formula": "TaN", "space_group": "P-62m", "lattice_lengths_A": [5.193, 5.193, 2.905], "face": "(10-11)", "cells_in_the_ending": 1, "outer_planes_before_relaxing": "N, Ta at 0.6 Å, TaN at 1.0 Å, Ta at 1.4 Å", "on_the_relaxed_bare_face": "each element's outermost atom lies at a depth of 0.0 Å for N and 0.5 Å for Ta", "note": "The lattice lengths are the unstrained crystal's, and the bare levels the strained film's.", "bare_work_function_eV": 4.04}, "fit": "4 cells of TaN(10-11) on 3 of Sc₂S₃(001), with [1-210] along [010], in 115.0 Å² and 240 atoms; the film is strained by +3.5% and +0.0% in the plane and −0.7% along its normal", "values": {"electron_barrier_eV": 0.23, "hole_barrier_eV": 1.7, "work_of_separation_J_per_m2": 1.34, "shortest_distance_across_A": 2.09, "interface_dipole_eV": -0.27}, "standard_errors": {"electron_barrier_eV": 0.2, "hole_barrier_eV": 0.2, "interface_dipole_eV": 0.2}, "definitions": {"electron_barrier_eV": "The substrate's conduction edge less the Fermi level.", "hole_barrier_eV": "The Fermi level less the substrate's valence edge.", "work_of_separation_J_per_m2": "The energy to part the interface into two relaxed slabs, with the film still strained.", "shortest_distance_across_A": "The shortest distance between an atom of the substrate and one of the film.", "interface_dipole_eV": "How far joining raises the film's levels against the substrate's, from where a common vacuum level puts them.", "standard_errors": "Rough allowances for tied endings, a field in a slab, charge in r²SCAN's bands or a semimetal's gap on the k-mesh. They aren't statistical, and leave out the method's own error."}, "search": ["the learned potential PET-MAD, with D3's dispersion, relaxed 32 placings, and has a work of separation of 1.45 J/m² for this one", "Sc₂S₃ ends, before relaxing and in one cell of its face, in ScS₂, Sc₂S₂ at 1.8 Å", "TaN ends, before relaxing and in one cell of its face, in N, Ta at 0.6 Å, TaN at 1.0 Å, Ta at 1.4 Å"], "other_endings": [], "bonding": "shortest distance across 2.09 Å (N–Sc, the film's atom first); contacts within 1.17 times their covalent radii and 0.7 Å of both atoms' shortest: N–Sc 3.5 per nm² at 2.09–2.64 Å, Ta–S 6.1 per nm² at 2.41–2.97 Å, Ta–Sc 0.9 per nm² at 3.19 Å", "structure": {"cell_A": [[8.46, 6.018, 0.0], [-10.651, 6.018, 0.0], [0.0, 0.0, 48.0]], "symbols": "Sc S S Sc S S Sc S S Sc Sc S S Sc S S Sc S S Sc Sc S S Sc S S Sc S S Sc Sc S S Sc S S Sc S S Sc Sc S S Sc S S Sc S S Sc Sc S S Sc S S Sc S S Sc Sc S S Sc S S Sc S S Sc Sc S S Sc S S Sc S S Sc Sc S S Sc S S Sc S S Sc Sc S S Sc S S Sc S S Sc Sc S S Sc S S Sc S S Sc Sc S S Sc S S Sc S S Sc N Ta Ta N Ta N N Ta Ta N Ta N N Ta Ta N Ta N N Ta Ta N Ta N N Ta Ta N Ta N N Ta Ta N Ta N N Ta Ta N Ta N N Ta Ta N Ta N N Ta Ta N Ta N N Ta Ta N Ta N N Ta Ta N Ta N N Ta Ta N Ta N N Ta Ta N Ta N N Ta Ta N Ta N N Ta Ta N Ta N N Ta Ta N Ta N N Ta Ta N Ta N N Ta Ta N Ta N N Ta Ta N Ta N N Ta Ta N Ta N", "substrate_atoms": 120, "positions_from_the_learned_potential_A": [[-0.05, 9.03, 7.65], [-6.54, 4.43, 7.39], [-2.02, 7.61, 7.39], [-5.33, 3.01, 9.13], [1.0, 7.52, 9.26], [-1.11, 10.53, 9.26], [-7.47, 6.02, 9.17], [-2.15, 7.59, 10.99], [-6.41, 4.45, 10.99], [-0.05, 9.03, 11.11], [3.13, 9.03, 12.87], [-1.12, 10.47, 12.93], [1.02, 7.59, 12.93], [2.09, 6.02, 14.66], [-6.36, 4.47, 14.72], [-2.2, 7.57, 14.72], [-0.05, 9.03, 14.77], [1.08, 7.5, 16.5], [-1.18, 10.55, 16.5], [3.13, 9.03, 16.56], [2.09, 6.02, 18.38], [-2.23, 7.54, 18.44], [-6.33, 4.49, 18.44], [-1.1, 6.02, 20.18], [-1.15, 10.58, 20.23], [1.05, 7.48, 20.23], [-3.24, 9.03, 20.28], [-6.4, 4.58, 22.02], [-2.17, 7.46, 22.02], [2.09, 6.02, 22.07], [-1.12, 6.03, 23.87], [0.99, 7.49, 23.94], [-1.09, 10.61, 23.93], [-0.17, 9.05, 25.67], [-2.28, 7.54, 25.66], [-6.49, 4.43, 25.77], [0.1, 0.13, 25.69], [-1.32, 10.56, 27.44], [0.85, 7.43, 27.4], [-7.42, 5.62, 27.86], [4.23, 3.01, 7.65], [6.2, 4.43, 7.39], [-8.39, 7.61, 7.39], [-3.24, 9.03, 9.13], [-5.37, 7.52, 9.26], [3.17, 4.52, 9.26], [5.27, 6.02, 9.17], [2.13, 1.57, 10.99], [-4.32, 10.47, 10.99], [4.23, 3.01, 11.11], [-3.24, 9.03, 12.87], [3.16, 4.45, 12.93], [-5.35, 7.59, 12.93], [-4.28, 6.02, 14.66], [-4.27, 10.48, 14.72], [2.08, 1.55, 14.72], [-6.42, 9.03, 14.77], [-5.29, 7.5, 16.5], [3.1, 4.54, 16.5], [-3.24, 9.03, 16.56], [-4.28, 6.02, 18.38], [2.05, 1.53, 18.44], [-4.24, 10.51, 18.44], [-7.47, 6.02, 20.18], [3.13, 4.56, 20.23], [-5.32, 7.48, 20.23], [1.04, 3.01, 20.28], [6.34, 4.58, 22.02], [-8.54, 7.46, 22.02], [-4.28, 6.02, 22.07], [-7.47, 6.03, 23.92], [-5.37, 7.46, 23.99], [3.16, 4.55, 24.08], [-6.33, 9.0, 25.78], [-8.38, 7.44, 25.96], [6.38, 4.6, 25.65], [2.05, 6.11, 25.67], [4.1, 4.42, 28.09], [-5.48, 7.33, 27.46], [5.56, 6.32, 27.26], [-2.14, 3.01, 7.65], [-0.17, 4.43, 7.39], [4.35, 7.61, 7.39], [1.04, 3.01, 9.13], [-1.09, 1.5, 9.26], [-3.2, 4.52, 9.26], [-1.1, 6.02, 9.17], [4.22, 7.59, 10.99], [-0.04, 4.45, 10.99], [-2.14, 3.01, 11.11], [1.04, 3.01, 12.87], [-3.21, 4.45, 12.93], [-1.07, 1.57, 12.93], [-0.0, 0.0, 14.66], [0.01, 4.47, 14.72], [4.17, 7.57, 14.72], [-2.14, 3.01, 14.77], [-1.01, 1.48, 16.5], [-3.27, 4.54, 16.5], [1.04, 3.01, 16.56], [0.0, 0.0, 18.38], [4.14, 7.54, 18.44], [0.04, 4.49, 18.44], [5.27, 6.02, 20.18], [-3.24, 4.56, 20.23], [-1.04, 1.46, 20.23], [3.13, 9.03, 20.28], [-0.03, 4.58, 22.02], [4.2, 7.46, 22.02], [0.0, 0.0, 22.07], [5.28, 6.02, 23.83], [-1.06, 1.48, 23.88], [-3.17, 4.54, 23.91], [-1.95, 3.07, 25.6], [4.24, 7.57, 25.66], [-0.1, 4.71, 25.85], [-4.37, 5.89, 25.7], [-3.18, 4.34, 27.37], [-0.77, 1.66, 27.47], [-1.45, 6.25, 27.59], [2.39, 7.14, 40.61], [0.66, 7.91, 40.01], [-2.85, 8.34, 39.73], [-4.32, 6.99, 39.82], [-0.68, 5.33, 39.35], [-1.13, 7.55, 38.87], [1.54, 8.35, 38.26], [-0.38, 9.31, 37.75], [1.63, 6.5, 37.35], [-0.05, 5.34, 37.34], [-1.73, 6.75, 36.95], [-2.01, 8.87, 36.4], [-3.63, 6.66, 35.86], [-0.22, 4.62, 35.32], [0.67, 7.86, 34.92], [-0.99, 6.67, 34.92], [-2.69, 8.07, 34.52], [2.37, 7.19, 33.99], [-4.59, 7.97, 33.43], [-1.15, 5.95, 32.92], [-0.27, 9.19, 32.51], [-1.93, 8.03, 32.54], [1.71, 6.39, 32.1], [1.46, 8.55, 31.6], [-0.17, 6.32, 31.07], [-2.07, 7.39, 30.51], [-5.23, 7.33, 29.93], [2.42, 6.39, 30.1], [0.7, 7.84, 29.77], [-3.38, 6.69, 29.17], [-7.17, 7.14, 40.61], [1.76, 1.9, 40.01], [-1.76, 2.33, 39.73], [5.23, 6.99, 39.82], [-1.78, 11.35, 39.35], [-0.03, 1.53, 38.87], [2.64, 2.34, 38.26], [0.72, 3.29, 37.75], [-7.93, 6.5, 37.35], [-1.14, 11.36, 37.34], [-0.64, 0.73, 36.95], [-0.92, 2.85, 36.4], [5.93, 6.66, 35.86], [-1.32, 10.64, 35.32], [1.77, 1.84, 34.92], [0.11, 0.65, 34.92], [-1.58, 2.04, 34.51], [-7.21, 7.19, 33.96], [4.98, 7.98, 33.45], [-2.27, 11.95, 32.86], [0.8, 3.16, 32.5], [-0.84, 1.95, 32.47], [-7.86, 6.39, 32.04], [2.48, 2.49, 31.52], [-9.78, 6.21, 30.92], [-1.12, 1.28, 30.42], [4.1, 7.4, 30.22], [-7.09, 6.42, 29.98], [1.68, 1.81, 29.75], [5.68, 6.67, 29.29], [-1.84, 4.13, 40.61], [-3.57, 4.9, 40.01], [-7.08, 5.33, 39.73], [-0.09, 10.0, 39.82], [3.55, 8.34, 39.35], [-5.36, 4.54, 38.87], [-2.69, 5.34, 38.26], [-4.61, 6.3, 37.75], [-2.6, 3.49, 37.35], [4.18, 8.35, 37.34], [-5.96, 3.74, 36.95], [-6.24, 5.86, 36.4], [0.6, 9.67, 35.86], [4.01, 7.63, 35.32], [-3.56, 4.85, 34.92], [-5.22, 3.66, 34.92], [-6.92, 5.07, 34.51], [-1.86, 4.17, 33.99], [-8.81, 4.98, 33.41], [3.07, 8.97, 32.91], [-4.47, 6.17, 32.49], [-6.14, 5.03, 32.54], [-2.52, 3.36, 32.11], [-2.74, 5.49, 31.6], [-4.43, 3.29, 31.0], [-6.34, 4.41, 30.54], [-1.19, 10.41, 29.95], [-1.8, 3.31, 30.13], [-3.44, 4.76, 29.76], [0.69, 9.85, 29.24], [-2.94, 10.14, 40.61], [5.99, 4.9, 40.01], [2.47, 5.33, 39.73], [1.0, 3.98, 39.82], [-6.01, 8.34, 39.35], [4.2, 4.54, 38.87], [6.87, 5.34, 38.26], [4.95, 6.3, 37.75], [-3.7, 9.51, 37.35], [-5.37, 8.35, 37.34], [3.59, 3.74, 36.95], [3.31, 5.86, 36.4], [1.7, 3.65, 35.86], [-5.55, 7.63, 35.32], [6.0, 4.85, 34.92], [4.34, 3.66, 34.92], [2.65, 5.05, 34.51], [-2.97, 10.2, 33.98], [0.75, 4.98, 33.45], [-6.5, 8.93, 32.85], [5.02, 6.16, 32.5], [3.38, 4.96, 32.48], [-3.65, 9.38, 32.08], [6.72, 5.49, 31.58], [-5.57, 9.17, 30.91], [3.06, 4.32, 30.43], [-0.17, 4.45, 30.13], [-2.94, 9.38, 30.05], [6.01, 4.67, 29.8], [1.4, 3.7, 29.26]], "relaxed_positions_A": [[-0.05, 9.03, 7.65], [-6.54, 4.43, 7.39], [-2.02, 7.61, 7.39], [-5.33, 3.01, 9.13], [1.0, 7.52, 9.26], [-1.11, 10.53, 9.26], [-7.47, 6.02, 9.17], [-2.15, 7.59, 10.99], [-6.41, 4.45, 10.99], [-0.05, 9.03, 11.11], [3.13, 9.03, 12.87], [-1.12, 10.47, 12.93], [1.02, 7.59, 12.93], [2.09, 6.02, 14.66], [-6.36, 4.47, 14.72], [-2.2, 7.57, 14.72], [-0.05, 9.03, 14.77], [1.08, 7.5, 16.5], [-1.18, 10.55, 16.5], [3.13, 9.03, 16.56], [2.09, 6.02, 18.38], [-2.23, 7.54, 18.44], [-6.33, 4.49, 18.44], [-1.1, 6.02, 20.18], [-1.15, 10.58, 20.23], [1.05, 7.48, 20.23], [-3.24, 9.03, 20.28], [-6.4, 4.58, 22.02], [-2.17, 7.46, 22.02], [2.09, 6.02, 22.07], [-1.12, 6.04, 23.87], [1.0, 7.48, 23.92], [-1.1, 10.62, 23.93], [-0.18, 9.05, 25.67], [-2.28, 7.53, 25.65], [-6.48, 4.43, 25.73], [0.14, 0.13, 25.73], [-1.31, 10.52, 27.44], [0.87, 7.42, 27.4], [-7.4, 5.53, 27.87], [4.23, 3.01, 7.65], [6.2, 4.43, 7.39], [-8.39, 7.61, 7.39], [-3.24, 9.03, 9.13], [-5.37, 7.52, 9.26], [3.17, 4.52, 9.26], [5.27, 6.02, 9.17], [2.13, 1.57, 10.99], [-4.32, 10.47, 10.99], [4.23, 3.01, 11.11], [-3.24, 9.03, 12.87], [3.16, 4.45, 12.93], [-5.35, 7.59, 12.93], [-4.28, 6.02, 14.66], [-4.27, 10.48, 14.72], [2.08, 1.55, 14.72], [-6.42, 9.03, 14.77], [-5.29, 7.5, 16.5], [3.1, 4.54, 16.5], [-3.24, 9.03, 16.56], [-4.28, 6.02, 18.38], [2.05, 1.53, 18.44], [-4.24, 10.51, 18.44], [-7.47, 6.02, 20.18], [3.13, 4.56, 20.23], [-5.32, 7.48, 20.23], [1.04, 3.01, 20.28], [6.34, 4.58, 22.02], [-8.54, 7.46, 22.02], [-4.28, 6.02, 22.07], [-7.46, 6.03, 23.94], [-5.37, 7.46, 23.96], [3.18, 4.56, 24.05], [-6.32, 9.0, 25.79], [-8.36, 7.45, 25.93], [6.39, 4.62, 25.68], [2.06, 6.1, 25.66], [4.09, 4.43, 28.09], [-5.48, 7.36, 27.48], [5.57, 6.36, 27.28], [-2.14, 3.01, 7.65], [-0.17, 4.43, 7.39], [4.35, 7.61, 7.39], [1.04, 3.01, 9.13], [-1.09, 1.5, 9.26], [-3.2, 4.52, 9.26], [-1.1, 6.02, 9.17], [4.22, 7.59, 10.99], [-0.04, 4.45, 10.99], [-2.14, 3.01, 11.11], [1.04, 3.01, 12.87], [-3.21, 4.45, 12.93], [-1.07, 1.57, 12.93], [0.0, 0.0, 14.66], [0.01, 4.47, 14.72], [4.17, 7.57, 14.72], [-2.14, 3.01, 14.77], [-1.01, 1.48, 16.5], [-3.27, 4.54, 16.5], [1.04, 3.01, 16.56], [0.0, 0.0, 18.38], [4.14, 7.54, 18.44], [0.04, 4.49, 18.44], [5.27, 6.02, 20.18], [-3.24, 4.56, 20.23], [-1.04, 1.46, 20.23], [3.13, 9.03, 20.28], [-0.03, 4.58, 22.02], [4.2, 7.46, 22.02], [0.0, 0.0, 22.07], [5.29, 6.03, 23.85], [-1.05, 1.48, 23.9], [-3.16, 4.54, 23.9], [-1.95, 3.09, 25.62], [4.25, 7.57, 25.66], [-0.07, 4.69, 25.83], [-4.36, 5.91, 25.7], [-3.21, 4.34, 27.35], [-0.73, 1.66, 27.53], [-1.44, 6.23, 27.6], [2.36, 7.13, 40.62], [0.64, 7.91, 40.02], [-2.88, 8.34, 39.74], [-4.35, 6.98, 39.83], [-0.71, 5.32, 39.36], [-1.15, 7.54, 38.87], [1.51, 8.35, 38.27], [-0.41, 9.31, 37.76], [1.6, 6.49, 37.36], [-0.07, 5.34, 37.34], [-1.76, 6.75, 36.96], [-2.04, 8.86, 36.4], [-3.65, 6.65, 35.87], [-0.25, 4.61, 35.33], [0.65, 7.85, 34.93], [-1.01, 6.66, 34.93], [-2.71, 8.07, 34.53], [2.35, 7.18, 34.0], [-4.61, 7.98, 33.45], [-1.18, 5.94, 32.93], [-0.29, 9.19, 32.53], [-1.96, 8.01, 32.54], [1.67, 6.39, 32.12], [1.43, 8.53, 31.61], [-0.2, 6.31, 31.08], [-2.09, 7.33, 30.52], [-5.29, 7.34, 30.0], [2.38, 6.36, 30.15], [0.71, 7.83, 29.76], [-3.46, 6.67, 29.24], [-7.19, 7.13, 40.62], [1.73, 1.89, 40.02], [-1.78, 2.32, 39.74], [5.21, 6.98, 39.83], [-1.8, 11.34, 39.36], [-0.06, 1.53, 38.87], [2.61, 2.33, 38.27], [0.69, 3.29, 37.76], [-7.95, 6.49, 37.36], [-1.17, 11.35, 37.34], [-0.66, 0.73, 36.96], [-0.94, 2.84, 36.4], [5.9, 6.65, 35.87], [-1.35, 10.63, 35.33], [1.74, 1.83, 34.93], [0.08, 0.64, 34.93], [-1.61, 2.03, 34.52], [-7.22, 7.19, 33.97], [4.96, 7.99, 33.47], [-2.3, 11.95, 32.87], [0.78, 3.14, 32.53], [-0.87, 1.94, 32.5], [-7.88, 6.4, 32.04], [2.46, 2.49, 31.55], [-9.8, 6.24, 30.95], [-1.15, 1.27, 30.44], [4.06, 7.41, 30.22], [-7.12, 6.4, 30.02], [1.67, 1.8, 29.73], [5.67, 6.66, 29.34], [-1.87, 4.12, 40.62], [-3.59, 4.9, 40.02], [-7.11, 5.33, 39.74], [-0.12, 9.99, 39.83], [3.52, 8.33, 39.36], [-5.38, 4.54, 38.87], [-2.72, 5.34, 38.27], [-4.64, 6.3, 37.76], [-2.63, 3.48, 37.36], [4.16, 8.35, 37.34], [-5.99, 3.74, 36.96], [-6.27, 5.85, 36.4], [0.58, 9.66, 35.87], [3.98, 7.62, 35.33], [-3.58, 4.84, 34.93], [-5.24, 3.65, 34.93], [-6.94, 5.06, 34.52], [-1.88, 4.17, 34.0], [-8.83, 5.0, 33.43], [3.04, 8.96, 32.92], [-4.5, 6.16, 32.52], [-6.18, 5.02, 32.54], [-2.54, 3.36, 32.12], [-2.77, 5.48, 31.61], [-4.45, 3.29, 31.05], [-6.35, 4.36, 30.53], [-1.22, 10.42, 30.01], [-1.84, 3.29, 30.15], [-3.46, 4.74, 29.75], [0.65, 9.83, 29.27], [-2.96, 10.14, 40.62], [5.96, 4.9, 40.02], [2.45, 5.33, 39.74], [0.98, 3.97, 39.83], [-6.03, 8.33, 39.36], [4.17, 4.54, 38.87], [6.84, 5.34, 38.27], [4.92, 6.3, 37.76], [-3.72, 9.5, 37.36], [-5.4, 8.35, 37.34], [3.57, 3.74, 36.96], [3.29, 5.85, 36.4], [1.67, 3.65, 35.87], [-5.58, 7.62, 35.33], [5.97, 4.84, 34.93], [4.31, 3.65, 34.93], [2.62, 5.04, 34.52], [-2.98, 10.2, 33.99], [0.73, 4.98, 33.47], [-6.53, 8.94, 32.87], [5.0, 6.15, 32.53], [3.35, 4.95, 32.5], [-3.66, 9.37, 32.1], [6.7, 5.48, 31.59], [-5.57, 9.2, 30.94], [3.04, 4.31, 30.45], [-0.19, 4.43, 30.16], [-2.95, 9.35, 30.1], [6.06, 4.67, 29.78], [1.41, 3.71, 29.29]], "largest_force_eV_per_A": 0.043}, "notes_on_the_results": {"warnings": ["The Fermi level has reached r²SCAN's own conduction band, whose carriers hold it back, so the barriers are less sure. The edges are read just behind the relaxed atoms."]}, "run_times": ["structure search with the learned potential PET-MAD and D3 (240 atoms): 406 s on 16 vCPUs (AMD EPYC).", "r²SCAN+rVV10 potentials and edges of a bulk crystal in our DFT code (20 atoms): 6 s on 16 vCPUs (AMD EPYC).", "HSE06 band edges of a bulk crystal in our DFT code (20 atoms): 10 s on 60 vCPUs (AMD EPYC).", "r²SCAN+rVV10 relaxation of a slab in our DFT code, 3 runs (120 to 240 atoms): 99 to 977 s each on 16 vCPUs (Intel Xeon).", "r²SCAN+rVV10 single point of a slab in our DFT code (240 atoms): 437 s on 60 vCPUs (Intel Xeon).", "r²SCAN+rVV10 single point of a slab in our DFT code, 2 runs (120 atoms): 182 to 250 s each on 16 vCPUs (Intel Xeon)."]}